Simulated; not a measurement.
{"material": "amorphous Si₁₃Ga₅Se₅₉Te₂₃", "family": "chalcogenide glasses", "design": {"Ge": 0, "As": 0, "Sb": 0, "Si": 13, "Ga": 5, "chalcogens": {"Se": 72, "Te": 28}}, "nominal_atomic_percent": {"Si": 13, "Ga": 5, "Se": 59.04, "Te": 22.96}, "method": "One small cell of this glass, which a learned potential quenched from the melt. r²SCAN-D3 in the DFT code relaxed the atoms without spin, in a cell whose volume the potential had set, and HSE06 was run on the result. A gap lies between a cell's highest filled and lowest empty levels at Γ. The gap without tail states leaves about four orbitals per hundred atoms out of each band. The formation energy is from the elements' crystals, with no correction. The quench is many orders of magnitude faster than any real melt's, and the glass has no hydrogen or pores, so a deposited film may be denser or lighter. This composition may crystallise or unmix when it is really melted. In tests r²SCAN-D3 lowered the potential's resting cells by 20 to 75 meV/atom, so the potential's structures are approximate.", "check_against_measurements": "None of these values has been checked against measurements.", "atoms_in_the_cell": {"Ga": 4, "Se": 46, "Si": 10, "Te": 18}, "shows_crystalline_order": false, "formation_energy_ev_per_atom": -0.169, "r2scan_gap_ev": 0.314, "r2scan_gap_without_tail_states_ev": 1.383, "hse06_gap_ev": 0.457, "hse06_gap_without_tail_states_ev": 1.843, "relaxation": {"converged": true, "steps": 24, "energy_change_ev": -3.653, "largest_force_left_ev_per_angstrom": 0.044}, "structure_from_the_learned_potential": {"cubic_cell_side_angstrom": 13.641, "positions_angstrom": {"Ga": [[6.661, 12.635, 1.34], [9.324, 3.046, 13.159], [6.106, 11.189, 11.211], [3.537, 11.308, 0.313]], "Se": [[9.798, 1.153, 0.934], [12.672, 6.268, 8.326], [8.857, 11.288, 8.786], [11.962, 12.07, 7.03], [5.51, 2.341, 8.761], [13.299, 10.574, 2.99], [1.171, 13.497, 5.1], [1.723, 9.656, 13.572], [2.204, 6.225, 1.174], [5.586, 9.703, 9.352], [1.231, 12.794, 9.254], [5.698, 1.155, 0.791], [5.372, 10.651, 1.624], [7.73, 11.324, 6.698], [11.006, 4.758, 13.586], [5.973, 5.967, 10.004], [7.211, 4.138, 0.07], [13.631, 3.385, 5.889], [4.106, 12.287, 11.87], [11.075, 7.458, 2.66], [7.254, 13.216, 3.638], [2.092, 2.603, 9.995], [6.818, 3.316, 3.976], [9.143, 8.102, 9.731], [7.71, 10.155, 12.636], [4.013, 11.498, 4.613], [9.702, 6.408, 11.372], [1.346, 9.982, 6.724], [7.918, 9.202, 3.73], [11.035, 11.143, 3.349], [2.207, 13.067, 1.547], [9.188, 2.582, 10.82], [4.248, 5.115, 1.429], [10.378, 8.648, 6.196], [5.589, 1.914, 11.074], [9.798, 1.557, 7.236], [8.816, 4.867, 8.035], [4.044, 1.632, 4.077], [1.8, 6.488, 11.387], [6.694, 7.593, 6.771], [4.955, 8.054, 12.721], [3.541, 3.574, 8.419], [2.703, 7.749, 9.615], [3.435, 2.494, 11.944], [3.328, 12.718, 8.119], [12.895, 9.604, 9.737]], "Si": [[8.167, 9.177, 6.01], [9.913, 4.57, 10.024], [10.179, 9.101, 3.958], [2.422, 11.921, 6.174], [4.837, 7.91, 10.438], [0.042, 11.121, 8.212], [7.668, 6.744, 8.674], [2.735, 7.699, 13.114], [2.955, 13.295, 3.662], [6.064, 1.356, 3.022]], "Te": [[13.477, 8.074, 3.418], [11.961, 5.296, 6.086], [7.51, 13.1, 9.98], [5.64, 6.938, 2.585], [3.466, 8.053, 4.232], [3.104, 5.798, 5.677], [0.751, 2.71, 0.141], [11.4, 11.209, 11.11], [8.789, 12.484, 13.508], [12.322, 3.591, 1.807], [1.398, 4.38, 4.007], [12.883, 1.368, 11.918], [10.336, 1.206, 4.784], [12.423, 4.188, 9.801], [13.231, 12.401, 12.817], [8.135, 6.16, 1.233], [11.867, 0.583, 8.416], [9.379, 3.566, 3.72]]}}, "structure_relaxed_by_dft": {"cubic_cell_side_angstrom": 13.641, "positions_angstrom": {"Ga": [[6.809, 13.297, 1.232], [9.604, 3.636, 13.153], [5.749, 11.084, 11.083], [3.575, 11.197, 0.153]], "Se": [[9.805, 1.734, 0.989], [13.263, 5.868, 7.846], [8.982, 11.894, 8.731], [11.763, 12.186, 7.045], [5.494, 2.065, 8.557], [13.629, 9.668, 2.765], [0.812, 12.982, 4.84], [1.962, 9.4, 0.184], [2.494, 6.019, 1.264], [5.645, 9.489, 9.282], [1.091, 12.731, 9.177], [5.442, 1.622, 1.092], [5.896, 10.936, 1.085], [7.706, 11.399, 6.787], [11.377, 5.186, 0.029], [5.549, 5.78, 9.308], [7.454, 4.795, 13.269], [0.38, 2.791, 5.722], [3.832, 12.248, 11.721], [11.003, 7.093, 3.063], [7.195, 13.367, 3.602], [2.196, 2.149, 10.067], [6.244, 3.26, 4.655], [8.399, 8.12, 10.147], [7.203, 10.263, 12.89], [3.789, 11.098, 4.634], [10.29, 6.783, 10.901], [0.889, 9.738, 6.817], [8.242, 9.496, 3.84], [11.698, 10.764, 3.631], [2.37, 12.883, 1.437], [9.476, 2.843, 10.868], [4.588, 5.063, 1.738], [10.463, 8.712, 6.523], [5.573, 2.296, 10.999], [9.818, 1.691, 7.163], [8.944, 5.1, 7.898], [3.775, 1.157, 4.481], [1.569, 6.492, 11.433], [6.807, 7.613, 6.566], [4.995, 7.508, 12.519], [3.343, 2.813, 8.104], [2.435, 7.999, 9.825], [3.648, 3.491, 11.388], [3.074, 12.459, 7.906], [12.625, 9.643, 9.827]], "Si": [[8.295, 9.273, 6.142], [10.08, 4.775, 9.847], [10.448, 8.956, 4.229], [2.073, 11.546, 6.084], [4.664, 7.691, 10.253], [13.361, 11.103, 8.241], [7.497, 6.724, 8.568], [2.811, 7.446, 13.105], [2.763, 12.921, 3.63], [5.763, 1.449, 3.324]], "Te": [[13.456, 7.393, 3.906], [12.27, 4.643, 5.822], [7.208, 13.072, 10.134], [6.037, 6.9, 2.793], [3.437, 7.867, 4.537], [3.094, 5.815, 6.194], [0.867, 2.626, 0.197], [11.205, 11.176, 11.32], [8.86, 13.467, 13.246], [12.56, 3.765, 1.762], [2.005, 4.2, 4.29], [13.132, 1.02, 12.139], [10.163, 2.093, 4.611], [12.503, 4.135, 9.571], [12.859, 12.116, 13.268], [8.119, 6.868, 0.82], [12.111, 1.001, 7.964], [8.539, 4.202, 4.037]]}}, "run_times": ["a learned potential's quench at 0.5 K/ps in LAMMPS, 4 melts to a run, 4 runs (400 to 401 atoms): 6,462 to 7,007 s each on 4 vCPUs (AMD EPYC).", "a learned potential's quench of 6 small cells in LAMMPS (78 atoms): 236 s on 4 vCPUs (AMD EPYC).", "r²SCAN-D3 relaxation, 6 runs (78 to 80 atoms): 177 to 716 s each on 16 vCPUs (AMD EPYC, Intel Xeon).", "r²SCAN-D3 single point, 6 runs (78 to 80 atoms): 9 to 51 s each on 16 vCPUs (AMD EPYC, Intel Xeon).", "HSE06 single point, 6 runs (78 to 80 atoms): 25 to 68 s each on 16 vCPUs (AMD EPYC, Intel Xeon)."]}